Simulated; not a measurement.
{"formula": "Zr3AlGe5", "space_group": "Amm2", "property": "Bader charges", "method": {"name": "r²SCAN, with Bader's analysis of the density", "program": "our DFT code", "known_error": "In our tests on over 100 crystals, our DFT code's and VASP's mean charges of an element differed by 0.01 e in the median, and by about 0.3 e at most, in perchlorates, where our DFT code's match a calculation with all the electrons."}, "notes": ["Sites are numbered by element in the order of the structure's list, and are given only where an element's atoms differ by 0.05 e or more.", "A Bader charge is not an oxidation state: in a salt it's usually smaller, and in an alloy it also counts how the atoms share the space.", "Our own script averages the atoms' charges, and gives any maximum of the density on a bond between two like atoms of a non-metal or metalloid to those atoms.", "Electrons between the atoms, as in an electride, count as an atom's unless the density has a maximum there."], "values": {"mean_charges_e": {"Zr": 1.39, "Al": 0.7, "Ge": -0.98}, "charges_of_unlike_sites_e": {"Zr1": 1.47, "Zr2": 1.35, "Zr3": 1.35, "Zr4": 1.36, "Zr5": 1.49, "Zr6": 1.34, "Ge1": -0.99, "Ge2": -0.89, "Ge3": -0.57, "Ge4": -0.95, "Ge5": -0.57, "Ge6": -0.88, "Ge7": -1.5, "Ge8": -0.95, "Ge9": -1.51, "Ge10": -0.93}, "mean_basin_volumes_Å3": {"Zr": 14.7, "Al": 13.2, "Ge": 21.2}}, "structure": {"cell": {"a": 3.782, "b": 3.82, "c": 45.26}, "sites": [["Zr", "2a", 0, 0, 0], ["Zr", "2a", 0, 0, 0.3324], ["Zr", "2a", 0, 0, 0.6658], ["Zr", "2b", 0.5, 0, 0.2652], ["Zr", "2b", 0.5, 0, 0.5965], ["Zr", "2b", 0.5, 0, 0.9314], ["Al", "2a", 0, 0, 0.2157], ["Al", "2a", 0, 0, 0.8817], ["Ge", "2a", 0, 0, 0.1137], ["Ge", "2a", 0, 0, 0.4431], ["Ge", "2a", 0, 0, 0.5482], ["Ge", "2a", 0, 0, 0.7783], ["Ge", "2b", 0.5, 0, 0.0482], ["Ge", "2b", 0.5, 0, 0.154], ["Ge", "2b", 0.5, 0, 0.3816], ["Ge", "2b", 0.5, 0, 0.4835], ["Ge", "2b", 0.5, 0, 0.7157], ["Ge", "2b", 0.5, 0, 0.8195]], "relaxed_in": "r²SCAN", "starting_structure": "a guess, made by putting other elements into another crystal's structure, and relaxing or resizing it with learned potentials"}, "ground_state": {"method": "r²SCAN", "program": "our DFT code", "energy_above_hull_meV_per_atom": 0, "magnetic_order": "none"}, "run_times": {"this_property": ["Our DFT code, r²SCAN single point with Bader charges (18 atoms, 308 k-points): 37 s on 16 vCPUs (AMD EPYC)."]}}